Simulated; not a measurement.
{"formula": "FrTiSe2", "space_group": "C2/c", "property": "band gap", "method": {"name": "HSE06, without phonons or spin–orbit coupling, but for the values that name the coupling", "program": "dft", "known_error": "In our tests on 44 magnetic insulators of 3d metals, HSE06 missed the measured gap, mostly an edge of absorption, by 0.7 eV on average, and was usually too wide."}, "notes": ["Whether the gap is direct is judged in the zone of the magnetic cell, which is twice as large as the crystal's primitive cell and folds its bands.", "HSE06 can hold up moments and open a false gap in a compound that is really a metal, as many with one d electron or a mixed valence are.", "That is with the moments along c, and is only an estimate, since a magnet's band edges may be other states in the two methods.", "The remaining notes are on the crystal's structure and ground state.", "Nearly all the compounds of Fr from which the hull is built are copies of like elements' compounds, so a missing competing phase is likelier than usual.", "r²SCAN+rVV10 can choose the wrong magnetic order, or give one to a crystal that really has none."], "caution": "The crystal's structure or ground state is in some doubt; see the notes after the results.", "structure": {"cell": {"a": 7.786, "b": 12.942, "c": 6.129, "beta": 112.69}, "sites": [["Fr", "4e", 0, 0.1489, 0.25], ["Ti", "4e", 0, 0.5028, 0.25], ["Se", "8f", 0.1916, 0.3965, 0.0994]], "relaxed_in": "r²SCAN+rVV10", "starting_structure": "a guess, made by putting other elements into another crystal's structure, with its cell estimated from like compounds, by learned potentials and a fit to DFT's volumes"}, "values": {"band_gap_eV": 1.9, "gap_type": "indirect", "least_direct_gap_eV": 2.04, "band_gap_with_spin_orbit_eV": 1.9, "sizes_of_the_largest_moments_within_atomic_spheres_μB": {"Ti": 0.81}}, "ground_state": {"method": "r²SCAN+rVV10", "program": "dft", "energy_above_hull_meV_per_atom": 0, "band_gap_eV": 0.9, "band_gap_with_spin_orbit_eV": 0.9, "magnetic_order": "antiferromagnetic", "kind_of_order_is_decided_in_this_method": false}, "notes_on_the_results": {"notes": ["Spin–orbit coupling doesn't change the gap in r²SCAN+rVV10 on this structure, and so is taken not to change HSE06's.", "The remaining notes are on the crystal's structure and ground state.", "The magnetic order is undecided, since the lowest states are too close to rank with confidence."]}, "run_times": {"this_property": ["HSE06 single point with band energies (16 atoms, 8 k-points, bands at 4 k-points, spin-polarised): 40 s on 32 vCPUs (Intel Xeon)."]}}